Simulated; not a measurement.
{"series": "Diffusion of C as an interstitial along interfaces of WSi2 (C11b)", "what_changes": "the liner or cap", "about": "These values are gathered from the members' own records, and the series may have further members that aren't given here. A pair of members is compared in the methods that have both. The methods disagree on it if two put it in opposite orders, each by more than any stated margin, and it's otherwise too close to tell if one is within that margin. Signs are counted likewise. A percentage is null where the mean size is within the margin. Agreement between methods doesn't show that they're right.", "quantities": [{"quantity": "migration barrier in the easiest direction, in eV", "methods_and_checks": ["r²SCAN forms and saddles in the DFT code, from a learned potential's search, with the other methods as single points on those structures, scaled to their own lattices. They're at 0 K, with one defect in a small periodic cell. Each migration barrier counts from the lowest state in its own cell, so an interface that binds the mover can have a higher one than the crystal and still carry more. A migration barrier leaves out the cost of forming the defect. Antisites weren't sought beside a guest, while one of the host's own defects stands for any small group that was found with that atom less or more. Guests weren't tried inside the liner or cap. This sort missed its lab check, of activation energies along wires' interfaces. Differences between liners or caps were off by 0.39 eV, or 128% of their measured size. Real liners and caps are often amorphous, and ours are crystals."], "members": [{"member": "coincidence interface of tetragonal WSi2(110) with N-terminated TiN(111)", "r²SCAN": 2.13, "PBEsol": 2.03, "RPBE": 1.84}, {"member": "coincidence interface of tetragonal WSi2(110) with Si-terminated 3C-SiC(111)", "r²SCAN": 2.31, "PBEsol": 1.96, "RPBE": 2.05}, {"member": "coincidence interface of tetragonal WSi2(110) with Ta-terminated WC-type TaN(0001)", "r²SCAN": 2.1, "PBEsol": 1.97, "RPBE": 1.97}, {"member": "coincidence interface of tetragonal WSi2(110) with Ti-terminated TiN(111)", "r²SCAN": 2.08, "PBEsol": 1.95, "RPBE": 1.82}], "agreement": {"margin": 0.05, "all methods": {"on_each_member's_sign": {"agree": 4, "disagree": 0}, "on_each_pair's_order": {"agree": 0, "disagree": 2, "too_close_to_tell": 4}}, "PBEsol against r²SCAN": {"on_each_member's_sign": {"agree": 4, "disagree": 0}, "on_each_pair's_order": {"agree": 0, "disagree": 1, "too_close_to_tell": 5}, "mean_difference": -0.178, "mean_absolute_difference_as_percent_of_the_mean_size": 8.2, "mean_absolute_difference_in_changes_between_members_as_percent_of_their_mean_size": 104.2}, "RPBE against r²SCAN": {"on_each_member's_sign": {"agree": 4, "disagree": 0}, "on_each_pair's_order": {"agree": 3, "disagree": 0, "too_close_to_tell": 3}, "mean_difference": -0.235, "mean_absolute_difference_as_percent_of_the_mean_size": 10.9, "mean_absolute_difference_in_changes_between_members_as_percent_of_their_mean_size": 66.7}}}, {"quantity": "segregation energy of the lowest state, in eV (negative where it's bound)", "methods_and_checks": ["r²SCAN forms and saddles in the DFT code, from a learned potential's search, with the other methods as single points on those structures, scaled to their own lattices. They're at 0 K, with one defect in a small periodic cell. Each migration barrier counts from the lowest state in its own cell, so an interface that binds the mover can have a higher one than the crystal and still carry more. A migration barrier leaves out the cost of forming the defect. Antisites weren't sought beside a guest, while one of the host's own defects stands for any small group that was found with that atom less or more. Guests weren't tried inside the liner or cap. This sort missed its lab check, of activation energies along wires' interfaces. Differences between liners or caps were off by 0.39 eV, or 128% of their measured size. Real liners and caps are often amorphous, and ours are crystals. The perfect crystal's energy, from which a segregation energy counts, is corrected to a cell of 432 sites, by a method's own change there, or else by that of r²SCAN (or RPBE, for RPBE+D4). In MoSi2 and WSi2 a defect's energy can converge slowly with the cell's size. So a weak binding's sign may differ at a lower coverage. "], "members": [{"member": "coincidence interface of tetragonal WSi2(110) with N-terminated TiN(111)", "r²SCAN": -3.91, "PBEsol": -3.6, "RPBE": -3.37}, {"member": "coincidence interface of tetragonal WSi2(110) with Si-terminated 3C-SiC(111)", "r²SCAN": -4.63, "PBEsol": -3.92, "RPBE": -3.93}, {"member": "coincidence interface of tetragonal WSi2(110) with Ta-terminated WC-type TaN(0001)", "r²SCAN": -4.47, "PBEsol": -4.2, "RPBE": -4.03}, {"member": "coincidence interface of tetragonal WSi2(110) with Ti-terminated TiN(111)", "r²SCAN": -3.8, "PBEsol": -3.51, "RPBE": -3.27}], "agreement": {"margin": 0.05, "all methods": {"on_each_member's_sign": {"agree": 4, "disagree": 0}, "on_each_pair's_order": {"agree": 5, "disagree": 1}}, "PBEsol against r²SCAN": {"on_each_member's_sign": {"agree": 4, "disagree": 0}, "on_each_pair's_order": {"agree": 5, "disagree": 1}, "mean_difference": 0.395, "mean_absolute_difference_as_percent_of_the_mean_size": 9.4, "mean_absolute_difference_in_changes_between_members_as_percent_of_their_mean_size": 43.9}, "RPBE against r²SCAN": {"on_each_member's_sign": {"agree": 4, "disagree": 0}, "on_each_pair's_order": {"agree": 5, "disagree": 1}, "mean_difference": 0.552, "mean_absolute_difference_as_percent_of_the_mean_size": 13.1, "mean_absolute_difference_in_changes_between_members_as_percent_of_their_mean_size": 25.9}}}, {"quantity": "migration barrier in the easiest direction less the perfect crystal's, in eV", "methods_and_checks": ["r²SCAN forms and saddles in the DFT code, from a learned potential's search, with the other methods as single points on those structures, scaled to their own lattices. They're at 0 K, with one defect in a small periodic cell. Each migration barrier counts from the lowest state in its own cell, so an interface that binds the mover can have a higher one than the crystal and still carry more. A migration barrier leaves out the cost of forming the defect. Antisites weren't sought beside a guest, while one of the host's own defects stands for any small group that was found with that atom less or more. Guests weren't tried inside the liner or cap. This sort missed its lab check, of activation energies along wires' interfaces. Differences between liners or caps were off by 0.39 eV, or 128% of their measured size. Real liners and caps are often amorphous, and ours are crystals."], "members": [{"member": "coincidence interface of tetragonal WSi2(110) with N-terminated TiN(111)", "r²SCAN": 1.24, "PBEsol": 1.11, "RPBE": 1.04}, {"member": "coincidence interface of tetragonal WSi2(110) with Si-terminated 3C-SiC(111)", "r²SCAN": 1.42, "PBEsol": 1.03, "RPBE": 1.25}, {"member": "coincidence interface of tetragonal WSi2(110) with Ta-terminated WC-type TaN(0001)", "r²SCAN": 1.21, "PBEsol": 1.05, "RPBE": 1.17}, {"member": "coincidence interface of tetragonal WSi2(110) with Ti-terminated TiN(111)", "r²SCAN": 1.2, "PBEsol": 1.03, "RPBE": 1.02}], "agreement": {"margin": 0.05, "all methods": {"on_each_member's_sign": {"agree": 4, "disagree": 0}, "on_each_pair's_order": {"agree": 0, "disagree": 2, "too_close_to_tell": 4}}, "PBEsol against r²SCAN": {"on_each_member's_sign": {"agree": 4, "disagree": 0}, "on_each_pair's_order": {"agree": 0, "disagree": 1, "too_close_to_tell": 5}, "mean_difference": -0.212, "mean_absolute_difference_as_percent_of_the_mean_size": 16.8, "mean_absolute_difference_in_changes_between_members_as_percent_of_their_mean_size": 114.5}, "RPBE against r²SCAN": {"on_each_member's_sign": {"agree": 4, "disagree": 0}, "on_each_pair's_order": {"agree": 3, "disagree": 0, "too_close_to_tell": 3}, "mean_difference": -0.147, "mean_absolute_difference_as_percent_of_the_mean_size": 11.6, "mean_absolute_difference_in_changes_between_members_as_percent_of_their_mean_size": 71.0}}}, {"quantity": "activation energy of that mover's dilute flux in the easiest direction less the perfect crystal's, in eV (with the segregation energy counted)", "methods_and_checks": ["r²SCAN forms and saddles in the DFT code, from a learned potential's search, with the other methods as single points on those structures, scaled to their own lattices. They're at 0 K, with one defect in a small periodic cell. Each migration barrier counts from the lowest state in its own cell, so an interface that binds the mover can have a higher one than the crystal and still carry more. A migration barrier leaves out the cost of forming the defect. Antisites weren't sought beside a guest, while one of the host's own defects stands for any small group that was found with that atom less or more. Guests weren't tried inside the liner or cap. This sort missed its lab check, of activation energies along wires' interfaces. Differences between liners or caps were off by 0.39 eV, or 128% of their measured size. Real liners and caps are often amorphous, and ours are crystals. The perfect crystal's energy, from which a segregation energy counts, is corrected to a cell of 432 sites, by a method's own change there, or else by that of r²SCAN (or RPBE, for RPBE+D4). In MoSi2 and WSi2 a defect's energy can converge slowly with the cell's size. So a weak binding's sign may differ at a lower coverage. "], "members": [{"member": "coincidence interface of tetragonal WSi2(110) with N-terminated TiN(111)", "r²SCAN": -2.67, "PBEsol": -2.48, "RPBE": -2.32}, {"member": "coincidence interface of tetragonal WSi2(110) with Si-terminated 3C-SiC(111)", "r²SCAN": -3.2, "PBEsol": -2.89, "RPBE": -2.68}, {"member": "coincidence interface of tetragonal WSi2(110) with Ta-terminated WC-type TaN(0001)", "r²SCAN": -3.26, "PBEsol": -3.15, "RPBE": -2.86}, {"member": "coincidence interface of tetragonal WSi2(110) with Ti-terminated TiN(111)", "r²SCAN": -2.61, "PBEsol": -2.48, "RPBE": -2.25}], "agreement": {"margin": 0.05, "all methods": {"on_each_member's_sign": {"agree": 4, "disagree": 0}, "on_each_pair's_order": {"agree": 5, "disagree": 0, "too_close_to_tell": 1}}, "PBEsol against r²SCAN": {"on_each_member's_sign": {"agree": 4, "disagree": 0}, "on_each_pair's_order": {"agree": 5, "disagree": 0, "too_close_to_tell": 1}, "mean_difference": 0.185, "mean_absolute_difference_as_percent_of_the_mean_size": 6.3, "mean_absolute_difference_in_changes_between_members_as_percent_of_their_mean_size": 26.6}, "RPBE against r²SCAN": {"on_each_member's_sign": {"agree": 4, "disagree": 0}, "on_each_pair's_order": {"agree": 6, "disagree": 0}, "mean_difference": 0.407, "mean_absolute_difference_as_percent_of_the_mean_size": 13.9, "mean_absolute_difference_in_changes_between_members_as_percent_of_their_mean_size": 22.2}}}]}